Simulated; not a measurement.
{"formula": "Sc3PtSn3", "space_group": "C2/m", "property": "orbital make-up of the electronic states", "method": {"name": "r²SCAN, with Löwdin's projections of the states", "program": "our DFT code", "known_error": "In our tests on 61 crystals, our DFT code and VASP agreed within 0.05 eV on a centre and 1 point on a share nine times in ten, but another choice of orbitals often changes a share by 10 to 60% of itself, and typically moves a centre by 0.1 eV, or by 0.3 for an early metal's d and 0.7 for a metal's p."}, "notes": ["Our DFT code projects the states on free atoms' orbitals, made orthogonal by Löwdin's method, and our own script averages over energy, so counts and shares are approximate.", "A shell's centre is the mean energy of the middle 80% of its filled states, over all its element's atoms, and its marks are the means around their 10% and 90% points. Its count includes its share of the bonds, so a formally empty shell has one too.", "Energies are from the Fermi level, and states are counted down to −12 eV, or −17 for Sc 3d, Sn 5s and Sn 5p. A shell may have gaps between its marks, so its centre is a mean and needn't be a level. Weight in a distant band can pull a mark far out, and the centre too.", "Densities of states are of both spins, and are converged to about 5%, except beside narrow peaks and in dips. Those at the Fermi level are averaged over about 0.1 eV, so beside a steep edge they take in its tail.", "The rest of the states lies in shells that aren't named, such as most elements' outer s, or in no orbital, as between the atoms. Most metals' empty p shells aren't projected on, so their neighbours' counts and shares take in part of that weight.", "The d shell of Sc is wide enough to take in part of the neighbours' states, so its weight in the filled states and at the Fermi level can be too high.", "These states are calculated without spin–orbit coupling, which would split Pt 5d and Sn 5p."], "structure": {"cell": {"a": 10.613, "b": 4.263, "c": 14.527, "beta": 108.95}, "sites": [["Sc", "4i", 0.0088, 0, 0.3718], ["Sc", "4i", 0.0977, 0, 0.9281], ["Sc", "4i", 0.2236, 0, 0.238], ["Pt", "4i", 0.2686, 0, 0.6281], ["Sn", "4i", 0.3559, 0, 0.4669], ["Sn", "4i", 0.3676, 0, 0.9226], ["Sn", "4i", 0.5024, 0, 0.7739]], "relaxed_in": "r²SCAN", "starting_structure": "a guess, made by putting other elements into a known structure and scaling its cell"}, "values": {"filled_shells": {"Sc 3d": {"electrons_per_atom": 1.9, "centre_eV": -1.72, "lower_mark_eV": -5.5, "upper_mark_eV": -0.2}, "Pt 5d": {"electrons_per_atom": 9.0, "centre_eV": -3.87, "lower_mark_eV": -5.1, "upper_mark_eV": -2.3}, "Sn 5s": {"electrons_per_atom": 1.4, "centre_eV": -7.84, "lower_mark_eV": -9.8, "upper_mark_eV": -3.5}, "Sn 5p": {"electrons_per_atom": 3.1, "centre_eV": -2.92, "lower_mark_eV": -6.2, "upper_mark_eV": -0.8}}, "states_at_the_fermi_level_per_eV_per_atom": 0.54, "mean_states_per_eV_per_atom_in_ranges_from_the_fermi_level": {"−1.5 to 0 eV": 0.56, "−0.3 to 0 eV": 0.7, "0 to 0.3 eV": 0.5, "0 to 1.5 eV": 0.63}, "shares_at_the_fermi_level_percent": {"Sc 3d": 63, "Sn 5p": 23, "Pt 5d": 5, "Sn 5s": 1, "the rest": 8}, "states_at_the_fermi_level_per_eV_per_atom_of_its_element": {"Sc 3d": 0.8, "Pt 5d": 0.19, "Sn 5s": 0.017, "Sn 5p": 0.29}}, "ground_state": {"method": "r²SCAN", "program": "our DFT code", "energy_above_hull_meV_per_atom": 76, "magnetic_order": "none"}, "notes_on_the_results": {"notes": ["Within 1.5 eV of the Fermi level the density of states, per eV and atom and averaged over about 0.1 eV, is highest (0.93) at +1.40 eV. Within 1.5 eV of the Fermi level it is lowest (0.30) at −0.85 eV."]}, "run_times": {"this_property": ["Our DFT code, r²SCAN single point with density of states (14 atoms, 9×9×9 k-mesh, 17×17×17 k-mesh for the density of states): 3.8 min on 16 vCPUs (AMD EPYC)."]}}